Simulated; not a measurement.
{"material": "Fm-3m HfN(100) on P-62m SrAs(10-10)", "family": "metals on semiconductors and insulators", "design": {"substrate": "SrAs", "film": "HfN", "fit": 1}, "method": "One abrupt interface between two stoichiometric slabs in vacuum, at 0 K, with the film strained to the substrate. Indices are on the axes of each space group's standard setting. Each crystal was relaxed beforehand in r²SCAN+rVV10 in VASP. The learned potential PET-MAD ranked its faces and endings, and with D3 chose the arrangement, and but for magnetic metals and some other magnets set the film's thinning and inner displacements and each slab's far face, which DFT holds as they are. r²SCAN+rVV10 in our DFT code (PAW, 480 eV, dipole correction) relaxed up to 6 Å on each side of the interface, and the same atoms of each slab alone, for up to three pairs of endings. The values are those of the pair with the highest work of separation less the cost of its two cuts, which is the potential's less what the bare slabs gain in DFT. Band edges are those of the unstrained bulk crystals in HSE06, plus any spin–orbit shift from r²SCAN in VASP, lined up by the atoms' potentials in each slab's middle, and followed to the interface along any field there.", "check_against_measurements": {"summary": "The barriers were compared with published measurements on 249 pairs, whatever face was measured and with a pair's two barriers related by its measured gap, and were 0.45 eV off for electrons and 0.53 for holes (root mean square), with the largest misses on wide gaps. Their differences between two substrates under one metal beat predicting none, though for electrons only narrowly without the gaps of over 5 eV, but those between two metals on one substrate didn't: they were 0.44 eV off against 0.38, though 70% of those measured at 0.2 eV or more had the right sign. The works were compared with those of 62 pairs, mostly from liquid drops on ceramics or glass and then raised by 28% (the median by which the solid metals' calculated surface energies exceed their liquids' measured surface tensions), and were 0.76 J/m² too high on average, most of all on nitrides, SiC and diamond, and their differences were worse than predicting none (1.04 against 0.54 J/m²). The dipole is unchecked. Where two metals' barriers were calculated to differ by 0.65 eV or more, the measured difference was typically a third of that, so a ranking of metals is the calculation's, and may not hold in real contacts. The 25 electron barriers that were calculated at 0.6 eV or less, with 1.5 eV or more for holes, were 0.5 eV too low on average. About a fifth of the library was added after this comparison: most of its magnets, ordered alloys and semimetals, every crystal of over 24 atoms, and those with Pr, Nd or a noble gas. Eleven electron barriers with those metals, seven of them Cr's, were then 0.77 eV off, or 0.43 without Cr on BN, which was 2.2 eV too low. Three more were stopped unfinished.", "properties": {"electron barrier": {"bar": "missed, with an error in a change of substrate of 0.63 eV, against a bar of 0.40 and 1.31 for predicting no change", "least_change_taken_as_resolved": "0.65 eV"}, "hole barrier": {"bar": "missed, with an error in a change of substrate of 0.80 eV, against a bar of 0.40 and 1.71 for predicting no change", "least_change_taken_as_resolved": "0.8 eV"}}, "failed": {"a barrier's change between two metals on one substrate": "an error of 0.44 eV, against a bar of 0.40 and 0.38 for predicting no change", "work of separation": "an error in a change of 1.04 J/m², against a bar of 0.45 and 0.54 for predicting no change"}}, "known_limit": "Against measurements of liquid metals on crystals with a gap, this method's works of separation did worse than predicting no change. They are those of ideal, clean faces, and can be many times the measured ones, above all on diamond, SiC and nitrides.", "warnings": ["Nothing tests how far the two crystals would react in time, or whether this interface could be grown. Other faces, endings or oxygen contents can give very different values."], "caution": "Some of these results are doubtful; see the notes after them.", "substrate": {"formula": "SrAs", "space_group": "P-62m", "lattice_lengths_A": [8.263, 8.263, 6.242], "face": "(10-10)", "cells_in_the_ending": 1, "outer_planes_before_relaxing": "SrAs₂, Sr at 0.3 Å, Sr₂As₂ at 2.5 Å", "on_the_relaxed_bare_face": "each element's outermost atom lies at a depth of 0.0 Å for Sr and 0.0 Å for As", "hse06_gap_eV": 0.57, "r2scan_rvv10_gap_without_spin_orbit_coupling_eV": 0.3, "spin_orbit_coupling_included": true, "bare_ionisation_energy_eV": 3.34, "bare_electron_affinity_eV": 2.76}, "film": {"formula": "HfN", "space_group": "Fm-3m", "lattice_lengths_A": [4.514, 4.514, 4.514], "face": "(100)", "cells_in_the_ending": 1, "outer_planes_before_relaxing": "HfN, HfN at 2.3 Å", "on_the_relaxed_bare_face": "each element's outermost atom lies at a depth of 0.0 Å for N and 0.2 Å for Hf", "note": "The lattice lengths are the unstrained crystal's, and the bare levels the strained film's.", "bare_work_function_eV": 2.21}, "fit": "10 cells of HfN(100) on 2 of SrAs(10-10), with [011] along [0001], in 103.2 Å² and 216 atoms; the film is strained by +3.5% and −2.2% in the plane and +0.0% along its normal", "values": {"electron_barrier_eV": -0.12, "hole_barrier_eV": 0.7, "work_of_separation_J_per_m2": 1.36, "shortest_distance_across_A": 2.75, "interface_dipole_eV": -0.43}, "standard_errors": {"electron_barrier_eV": 0.2, "hole_barrier_eV": 0.2, "interface_dipole_eV": 0.2}, "definitions": {"electron_barrier_eV": "The substrate's conduction edge less the Fermi level.", "hole_barrier_eV": "The Fermi level less the substrate's valence edge.", "work_of_separation_J_per_m2": "The energy to part the interface into two relaxed slabs, with the film still strained.", "shortest_distance_across_A": "The shortest distance between an atom of the substrate and one of the film.", "interface_dipole_eV": "How far joining raises the film's levels against the substrate's, from where a common vacuum level puts them.", "standard_errors": "Rough allowances for tied endings, a field in a slab, charge in r²SCAN's bands or a semimetal's gap on the k-mesh. They aren't statistical, and leave out the method's own error."}, "search": ["the learned potential PET-MAD, with D3's dispersion, relaxed 32 placings, and has a work of separation of 1.32 J/m² for this one", "SrAs ends, before relaxing and in one cell of its face, in SrAs₂, Sr at 0.3 Å, Sr₂As₂ at 2.5 Å", "HfN ends, before relaxing and in one cell of its face, in HfN, HfN at 2.3 Å"], "other_endings": [], "bonding": "shortest distance across 2.75 Å (N–Sr, the film's atom first); contacts within 1.17 times their covalent radii and 0.7 Å of both atoms' shortest: N–Sr 2.9 per nm² at 2.75–2.93 Å, Hf–As 5.8 per nm² at 2.79–3.11 Å, Hf–Sr 3.9 per nm² at 3.49–3.57 Å", "structure": {"cell_A": [[6.242, 0.0, 0.0], [0.0, 16.526, 0.0], [0.0, 0.0, 53.76]], "symbols": "Sr As As Sr Sr Sr As As Sr As As Sr Sr As As Sr Sr Sr As As Sr As As Sr Sr As As Sr Sr Sr As As Sr As As Sr Sr As As Sr Sr Sr As As Sr As As Sr Sr As As Sr Sr Sr As As Sr As As Sr Sr As As Sr Sr Sr As As Sr As As Sr Sr As As Sr Sr Sr As As Sr As As Sr Sr As As Sr Sr Sr As As Sr As As Sr Hf N Hf N Hf N Hf N Hf N Hf N Hf N Hf N Hf N Hf N Hf N Hf N Hf N Hf N Hf N Hf N Hf N Hf N Hf N Hf N Hf N Hf N Hf N Hf N Hf N Hf N Hf N Hf N Hf N Hf N Hf N Hf N Hf N Hf N Hf N Hf N Hf N Hf N Hf N Hf N Hf N Hf N Hf N Hf N Hf N Hf N Hf N Hf N Hf N Hf N Hf N Hf N Hf N Hf N Hf N Hf N Hf N Hf N Hf N Hf N", "substrate_atoms": 96, "positions_from_the_learned_potential_A": [[3.12, 2.33, 6.73], [4.99, 8.29, 6.81], [1.25, 8.29, 6.82], [0.0, 5.6, 6.95], [6.24, 1.59, 9.17], [3.12, 7.09, 9.11], [4.38, 4.14, 9.01], [1.87, 4.14, 9.01], [0.0, 5.41, 11.32], [4.97, 0.0, 11.48], [1.28, 0.0, 11.48], [3.12, 2.66, 11.64], [3.12, 6.8, 13.71], [4.97, 4.13, 13.87], [1.28, 4.13, 13.87], [0.0, 1.28, 14.03], [0.0, 5.7, 16.25], [3.12, 2.93, 16.25], [4.37, 0.0, 16.25], [1.88, 0.0, 16.25], [0.0, 1.28, 18.47], [4.97, 4.13, 18.64], [1.28, 4.13, 18.64], [3.12, 6.8, 18.79], [3.12, 2.66, 20.87], [4.97, 8.26, 21.02], [1.28, 8.26, 21.02], [0.0, 5.41, 21.19], [0.0, 1.57, 23.41], [3.12, 7.06, 23.41], [4.37, 4.13, 23.41], [1.88, 4.13, 23.41], [0.0, 5.41, 25.63], [4.97, 0.0, 25.8], [1.28, 0.0, 25.8], [3.12, 2.66, 25.95], [3.12, 6.8, 28.03], [4.97, 4.13, 28.18], [1.28, 4.13, 28.18], [0.0, 1.28, 28.35], [6.24, 5.74, 30.47], [3.12, 2.88, 30.48], [4.4, 16.5, 30.53], [1.85, 16.5, 30.54], [6.24, 1.37, 32.65], [4.98, 4.11, 32.78], [1.26, 4.11, 32.78], [3.12, 6.5, 32.84], [3.12, 10.59, 6.73], [4.99, 0.03, 6.81], [1.25, 0.03, 6.82], [0.0, 13.87, 6.95], [6.24, 9.85, 9.17], [3.12, 15.35, 9.11], [4.38, 12.41, 9.01], [1.87, 12.41, 9.01], [0.0, 13.68, 11.32], [4.97, 8.26, 11.48], [1.28, 8.26, 11.48], [3.12, 10.93, 11.64], [3.12, 15.06, 13.71], [4.97, 12.39, 13.87], [1.28, 12.39, 13.87], [0.0, 9.54, 14.03], [0.0, 13.96, 16.25], [3.12, 11.2, 16.25], [4.37, 8.26, 16.25], [1.88, 8.26, 16.25], [0.0, 9.54, 18.47], [4.97, 12.39, 18.64], [1.28, 12.39, 18.64], [3.12, 15.06, 18.79], [3.12, 10.93, 20.87], [4.97, 16.53, 21.02], [1.28, 16.53, 21.02], [0.0, 13.68, 21.19], [0.0, 9.83, 23.41], [3.12, 15.33, 23.41], [4.37, 12.39, 23.41], [1.88, 12.39, 23.41], [0.0, 13.68, 25.63], [4.97, 8.26, 25.8], [1.28, 8.26, 25.8], [3.12, 10.93, 25.95], [3.12, 15.06, 28.03], [4.97, 12.39, 28.18], [1.28, 12.39, 28.18], [0.0, 9.54, 28.35], [6.24, 13.9, 30.58], [3.12, 11.21, 30.58], [4.38, 8.3, 30.58], [1.87, 8.3, 30.58], [6.24, 9.47, 32.76], [4.96, 12.39, 33.13], [1.28, 12.39, 33.13], [3.12, 15.08, 32.89], [0.0, 5.73, 46.85], [4.69, 7.38, 47.03], [4.68, 7.38, 44.69], [0.0, 5.73, 44.72], [6.24, 5.73, 42.45], [4.68, 7.38, 42.45], [4.68, 7.38, 40.17], [0.0, 5.73, 40.22], [6.24, 5.71, 37.94], [4.68, 7.38, 37.91], [4.7, 7.42, 35.8], [0.0, 5.75, 35.72], [0.0, 2.43, 46.85], [4.69, 4.08, 47.03], [4.68, 4.08, 44.69], [0.0, 2.43, 44.72], [6.24, 2.43, 42.45], [4.68, 4.08, 42.45], [4.68, 4.08, 40.18], [0.0, 2.43, 40.21], [0.0, 2.44, 37.93], [4.68, 4.08, 37.85], [4.69, 4.08, 35.56], [0.0, 2.38, 35.65], [0.0, 15.65, 46.85], [4.69, 0.77, 47.03], [4.68, 0.77, 44.69], [0.0, 15.65, 44.72], [6.24, 15.65, 42.45], [4.68, 0.77, 42.45], [4.68, 0.78, 40.17], [0.0, 15.65, 40.21], [0.0, 15.63, 37.95], [4.68, 0.77, 37.91], [4.67, 0.74, 35.79], [0.01, 15.6, 35.63], [0.0, 12.34, 46.85], [4.69, 13.99, 47.03], [4.68, 13.99, 44.69], [0.0, 12.34, 44.72], [6.24, 12.34, 42.45], [4.68, 13.99, 42.45], [4.68, 14.01, 40.2], [0.0, 12.34, 40.27], [0.0, 12.34, 38.06], [4.68, 13.98, 37.92], [4.71, 13.92, 35.74], [0.0, 12.34, 35.92], [0.0, 9.04, 46.85], [4.69, 10.69, 47.03], [4.68, 10.69, 44.69], [0.0, 9.04, 44.72], [6.24, 9.04, 42.45], [4.68, 10.69, 42.45], [4.68, 10.67, 40.2], [0.0, 9.03, 40.2], [0.0, 9.05, 37.94], [4.69, 10.69, 37.91], [4.67, 10.76, 35.73], [0.0, 9.1, 35.56], [3.13, 5.73, 46.85], [1.57, 7.38, 47.03], [1.56, 7.38, 44.69], [3.12, 5.73, 44.72], [3.12, 5.73, 42.45], [1.56, 7.38, 42.45], [1.56, 7.38, 40.17], [3.12, 5.72, 40.2], [3.12, 5.71, 37.91], [1.56, 7.38, 37.91], [1.54, 7.42, 35.8], [3.12, 5.78, 35.6], [3.13, 2.43, 46.85], [1.57, 4.08, 47.03], [1.56, 4.08, 44.69], [3.12, 2.43, 44.72], [3.12, 2.43, 42.45], [1.56, 4.08, 42.45], [1.56, 4.08, 40.18], [3.12, 2.43, 40.21], [3.12, 2.45, 37.94], [1.56, 4.08, 37.85], [1.56, 4.07, 35.56], [3.12, 2.41, 35.68], [3.13, 15.65, 46.85], [1.57, 0.77, 47.03], [1.56, 0.77, 44.69], [3.12, 15.65, 44.72], [3.12, 15.65, 42.45], [1.56, 0.77, 42.45], [1.56, 0.78, 40.17], [3.12, 15.65, 40.2], [3.12, 15.63, 37.94], [1.56, 0.77, 37.91], [1.58, 0.74, 35.79], [3.13, 15.58, 35.59], [3.13, 12.34, 46.85], [1.57, 13.99, 47.03], [1.56, 13.99, 44.69], [3.12, 12.34, 44.72], [3.12, 12.34, 42.45], [1.56, 13.99, 42.45], [1.56, 14.01, 40.2], [3.12, 12.34, 40.26], [3.12, 12.33, 38.03], [1.57, 13.98, 37.92], [1.54, 13.91, 35.75], [3.12, 12.33, 35.85], [3.13, 9.04, 46.85], [1.57, 10.69, 47.03], [1.56, 10.69, 44.69], [3.12, 9.04, 44.72], [3.12, 9.04, 42.45], [1.56, 10.69, 42.45], [1.56, 10.67, 40.2], [3.12, 9.03, 40.21], [3.12, 9.05, 37.95], [1.56, 10.69, 37.91], [1.57, 10.76, 35.73], [3.12, 9.08, 35.63]], "relaxed_positions_A": [[3.12, 2.33, 6.73], [4.99, 8.29, 6.81], [1.25, 8.29, 6.82], [0.0, 5.6, 6.95], [6.24, 1.59, 9.17], [3.12, 7.09, 9.11], [4.38, 4.14, 9.01], [1.87, 4.14, 9.01], [0.0, 5.41, 11.32], [4.97, 0.0, 11.48], [1.28, 0.0, 11.48], [3.12, 2.66, 11.64], [3.12, 6.8, 13.71], [4.97, 4.13, 13.87], [1.28, 4.13, 13.87], [0.0, 1.28, 14.03], [0.0, 5.7, 16.25], [3.12, 2.93, 16.25], [4.37, 0.0, 16.25], [1.88, 0.0, 16.25], [0.0, 1.28, 18.47], [4.97, 4.13, 18.64], [1.28, 4.13, 18.64], [3.12, 6.8, 18.79], [3.12, 2.66, 20.87], [4.97, 8.26, 21.02], [1.28, 8.26, 21.02], [0.0, 5.41, 21.19], [0.0, 1.57, 23.41], [3.12, 7.06, 23.41], [4.37, 4.13, 23.41], [1.88, 4.13, 23.41], [0.0, 5.41, 25.63], [4.97, 0.0, 25.8], [1.28, 0.0, 25.8], [3.12, 2.66, 25.95], [3.12, 6.8, 28.03], [4.97, 4.13, 28.18], [1.28, 4.13, 28.18], [0.0, 1.28, 28.35], [6.24, 5.74, 30.52], [3.12, 2.88, 30.54], [4.38, 16.5, 30.49], [1.86, 16.49, 30.49], [6.24, 1.38, 32.63], [4.98, 4.11, 32.84], [1.26, 4.11, 32.84], [3.12, 6.51, 32.81], [3.12, 10.59, 6.73], [4.99, 0.03, 6.81], [1.25, 0.03, 6.82], [0.0, 13.87, 6.95], [6.24, 9.85, 9.17], [3.12, 15.35, 9.11], [4.38, 12.41, 9.01], [1.87, 12.41, 9.01], [0.0, 13.68, 11.32], [4.97, 8.26, 11.48], [1.28, 8.26, 11.48], [3.12, 10.93, 11.64], [3.12, 15.06, 13.71], [4.97, 12.39, 13.87], [1.28, 12.39, 13.87], [0.0, 9.54, 14.03], [0.0, 13.96, 16.25], [3.12, 11.2, 16.25], [4.37, 8.26, 16.25], [1.88, 8.26, 16.25], [0.0, 9.54, 18.47], [4.97, 12.39, 18.64], [1.28, 12.39, 18.64], [3.12, 15.06, 18.79], [3.12, 10.93, 20.87], [4.97, 16.53, 21.02], [1.28, 16.53, 21.02], [0.0, 13.68, 21.19], [0.0, 9.83, 23.41], [3.12, 15.33, 23.41], [4.37, 12.39, 23.41], [1.88, 12.39, 23.41], [0.0, 13.68, 25.63], [4.97, 8.26, 25.8], [1.28, 8.26, 25.8], [3.12, 10.93, 25.95], [3.12, 15.06, 28.03], [4.97, 12.39, 28.18], [1.28, 12.39, 28.18], [0.0, 9.54, 28.35], [6.24, 13.9, 30.61], [3.12, 11.23, 30.64], [4.37, 8.31, 30.55], [1.87, 8.31, 30.55], [6.24, 9.44, 32.82], [4.96, 12.4, 33.16], [1.28, 12.4, 33.16], [3.12, 15.16, 32.94], [0.01, 5.73, 46.87], [4.69, 7.38, 47.06], [4.69, 7.38, 44.72], [0.01, 5.73, 44.74], [6.24, 5.73, 42.47], [4.68, 7.38, 42.47], [4.68, 7.37, 40.18], [0.0, 5.72, 40.25], [6.24, 5.71, 37.98], [4.68, 7.38, 37.9], [4.7, 7.41, 35.78], [0.0, 5.74, 35.77], [0.01, 2.42, 46.87], [4.69, 4.07, 47.06], [4.69, 4.07, 44.72], [0.01, 2.42, 44.74], [6.24, 2.42, 42.47], [4.68, 4.08, 42.47], [4.69, 4.07, 40.18], [0.0, 2.43, 40.25], [0.0, 2.43, 37.97], [4.68, 4.07, 37.88], [4.69, 4.08, 35.62], [0.0, 2.38, 35.69], [0.01, 15.64, 46.87], [4.69, 0.77, 47.06], [4.69, 0.77, 44.72], [0.01, 15.64, 44.74], [6.24, 15.64, 42.47], [4.68, 0.77, 42.47], [4.68, 0.77, 40.19], [0.0, 15.64, 40.27], [0.0, 15.65, 38.0], [4.68, 0.77, 37.89], [4.67, 0.75, 35.77], [0.0, 15.58, 35.72], [0.01, 12.34, 46.87], [4.69, 13.99, 47.06], [4.69, 13.99, 44.72], [0.01, 12.34, 44.74], [6.24, 12.34, 42.47], [4.68, 13.99, 42.47], [4.69, 14.0, 40.22], [0.0, 12.33, 40.3], [0.0, 12.34, 38.07], [4.68, 13.99, 37.96], [4.7, 13.93, 35.79], [0.0, 12.34, 35.95], [0.01, 9.03, 46.87], [4.69, 10.68, 47.06], [4.69, 10.68, 44.72], [0.01, 9.03, 44.74], [6.24, 9.03, 42.47], [4.68, 10.69, 42.47], [4.68, 10.67, 40.21], [0.0, 9.03, 40.26], [0.0, 9.05, 37.98], [4.68, 10.69, 37.94], [4.67, 10.75, 35.78], [0.0, 9.11, 35.62], [3.13, 5.73, 46.87], [1.57, 7.38, 47.06], [1.56, 7.38, 44.72], [3.13, 5.73, 44.74], [3.12, 5.73, 42.47], [1.56, 7.38, 42.47], [1.56, 7.37, 40.18], [3.12, 5.72, 40.24], [3.12, 5.71, 37.95], [1.56, 7.38, 37.9], [1.54, 7.41, 35.78], [3.12, 5.77, 35.64], [3.13, 2.42, 46.87], [1.57, 4.07, 47.06], [1.56, 4.07, 44.72], [3.13, 2.42, 44.74], [3.12, 2.42, 42.47], [1.56, 4.08, 42.47], [1.56, 4.07, 40.18], [3.12, 2.43, 40.25], [3.12, 2.44, 37.98], [1.56, 4.07, 37.88], [1.56, 4.08, 35.62], [3.12, 2.42, 35.74], [3.13, 15.64, 46.87], [1.57, 0.77, 47.06], [1.56, 0.77, 44.72], [3.13, 15.64, 44.74], [3.12, 15.64, 42.47], [1.56, 0.77, 42.47], [1.56, 0.77, 40.19], [3.12, 15.65, 40.26], [3.12, 15.63, 37.98], [1.56, 0.77, 37.89], [1.58, 0.75, 35.77], [3.12, 15.56, 35.66], [3.13, 12.34, 46.87], [1.57, 13.99, 47.06], [1.56, 13.99, 44.72], [3.13, 12.34, 44.74], [3.12, 12.34, 42.47], [1.56, 13.99, 42.47], [1.56, 14.0, 40.22], [3.12, 12.34, 40.29], [3.12, 12.33, 38.06], [1.57, 13.99, 37.96], [1.54, 13.93, 35.79], [3.12, 12.34, 35.88], [3.13, 9.03, 46.87], [1.57, 10.68, 47.06], [1.56, 10.68, 44.72], [3.13, 9.03, 44.74], [3.12, 9.03, 42.47], [1.56, 10.69, 42.47], [1.57, 10.67, 40.21], [3.12, 9.03, 40.26], [3.12, 9.04, 38.0], [1.56, 10.69, 37.94], [1.57, 10.75, 35.78], [3.12, 9.1, 35.71]], "largest_force_eV_per_A": 0.051}, "notes_on_the_results": {"warnings": ["The Fermi level has reached r²SCAN's own conduction band, whose carriers hold it back, so the barriers are less sure. The edges are read just behind the relaxed atoms.", "A negative barrier's size isn't reliable, since the edges were corrected after the charge had settled, and the k-mesh misses the band's extremum. It means that there is little or no barrier, and that the other is about the gap."]}, "run_times": ["structure search with the learned potential PET-MAD and D3 (216 atoms): 232 s on 16 vCPUs (AMD EPYC).", "r²SCAN+rVV10 potentials and edges of a bulk crystal in our DFT code (12 atoms): 8 s on 16 vCPUs (AMD EPYC).", "HSE06 band edges of a bulk crystal in our DFT code (12 atoms): 22 s on 16 vCPUs (AMD EPYC).", "r²SCAN+rVV10 relaxation of a slab in our DFT code, 3 runs (96 to 216 atoms): 377 to 6,801 s each on 16 vCPUs (Intel Xeon).", "r²SCAN+rVV10 single point of a slab in our DFT code (216 atoms): 393 s on 60 vCPUs (Intel Xeon).", "r²SCAN+rVV10 single point of a slab in our DFT code, 2 runs (96 to 120 atoms): 378 to 387 s each on 16 vCPUs (Intel Xeon)."]}